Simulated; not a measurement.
{"formula": "AgSn4(PO4)6", "space_group": "P-1", "property": "magnetic ground state among collinear orders", "method": {"name": "r²SCAN", "program": "dft", "known_error": "On insulators without a U in our tests, it told rightly whether a magnet has a net moment or is an antiferromagnet in 124 of 135, missed measured ordered moments by 0.4 μB on average, and gave an order to 9 of 22 that really have none. Its competing phases and elements may have used one too. Put on one zero, their energies agreed within 0.13 meV per atom in nine of ten, but about one magnetic run in fifty ended in another state."}, "notes": ["The moments are spins alone, and a site's is that within a sphere whose radius is about 0.4 of its atom's shortest bond.", "A label such as O1 counts that element's sites, in the structure's order.", "The values with spin–orbit coupling rest on a further run, with no atom moved and the spins started along c. All the others leave it out."], "caution": "Some of these results are doubtful; see the notes after them.", "structure": {"cell": {"a": 8.413, "b": 8.475, "c": 8.829, "alpha": 89.48, "beta": 62.16, "gamma": 60.27}, "sites": [["Ag", "1a", 0, 0, 0], ["Sn", "2i", 0.291, 0.3584, 0.0609], ["Sn", "2i", 0.2961, 0.8535, 0.5603], ["P", "2i", 0.2135, 0.7537, 0.2342], ["P", "2i", 0.2165, 0.5375, 0.7507], ["P", "2i", 0.4981, 0.0374, 0.2497], ["O", "2i", 0.0006, 0.0987, 0.76], ["O", "2i", 0.0303, 0.5154, 0.8052], ["O", "2i", 0.1507, 0.7374, 0.7276], ["O", "2i", 0.1931, 0.8246, 0.4038], ["O", "2i", 0.2404, 0.5625, 0.2298], ["O", "2i", 0.2731, 0.524, 0.8941], ["O", "2i", 0.3322, 0.1769, 0.2081], ["O", "2i", 0.3396, 0.159, 0.886], ["O", "2i", 0.364, 0.8898, 0.7504], ["O", "2i", 0.369, 0.0289, 0.4385], ["O", "2i", 0.3864, 0.7551, 0.0663], ["O", "2i", 0.4101, 0.3872, 0.5724]], "relaxed_in": "r²SCAN", "starting_structure": "a guess, made by putting other elements into another crystal's structure, and relaxing or resizing it with learned potentials"}, "values": {"magnetic_order": "ferromagnetic", "kind_of_order_is_decided_in_this_method": false, "net_moment_μB_per_formula_unit": 1.0, "magnetisation_T": 0.025, "site_moments_μB": {"Ag": 0.42, "O1": 0.11, "O9": 0.05}, "with_spin_orbit": {"sizes_of_spin_moments_μB": {"Ag": 0.41}, "net_spin_moment_μB_per_formula_unit": 0.99}, "without_it_on_the_same_k_points": {"sizes_of_spin_moments_μB": {"Ag": 0.42}, "net_spin_moment_μB_per_formula_unit": 1.0}, "list_of_orders_from_another_structure_or_filling": [{"order": "spins opposed in all of the Ag–Ag pairs at 8.41 Å, none at 8.47 Å and none at 8.83 Å", "energy_meV_per_magnetic_atom": -0.5}, {"order": "spins opposed in all of the Ag–Ag pairs at 8.41 Å, all at 8.47 Å and all at 8.83 Å", "energy_meV_per_magnetic_atom": -0.5}, {"order": "spins opposed in none of the Ag–Ag pairs at 8.41 Å, all at 8.47 Å and none at 8.83 Å", "energy_meV_per_magnetic_atom": -0.4}, {"order": "parallel spins", "energy_meV_per_magnetic_atom": 0}]}, "ground_state": {"method": "r²SCAN", "program": "dft", "energy_above_hull_meV_per_atom": 16}, "notes_on_the_results": {"notes": ["By their coarse meshes of k-points, the list's energies can be several meV off.", "The runs in the list of orders had another structure, spin state or filling of the orbitals than the ground state, so their energies don't measure the coupling of its spins.", "The crystal's relaxation began in space group R-3 with 35 atoms in the primitive cell, and didn't keep that symmetry.", "The magnetic order is undecided, since the lowest states are too close to rank with confidence. One of them has opposed spins and no net moment, and the values are for another. The spins lie 8.4 Å or more apart and hardly couple, so they would be paramagnetic at all but the lowest temperatures.", "No state is clearly lower than this one, of those found from 13 collinear starts. The list's distances and energies, per Ag, are from rougher runs with fewer k-points, on one structure close to the final one. With the two compared states relaxed and with the full k-points, the best other state lies 0.5 meV per Ag lower. That is so slight that parallel spins are shown by convention. In the rougher runs, an opposed order at −0.5 meV per Ag has a gap in r²SCAN that is 0.11 eV wider than parallel spins'. The list leaves out further states, from +0.2 up.", "The starting structure's symmetry leaves electrons in a partly filled degenerate level, so strains that split it were tried too, and led to this state.", "Parallel spins gain 100 meV per Ag on leaving the crystal's symmetry, under which the electrons share a degenerate level's orbitals equally. That comes from filling some of those orbitals rather than others, together with the distortion, and mostly from the filling if the atoms hardly move.", "Without a U, the gap in r²SCAN of a compound with moments on an open d shell can be several times too narrow."]}}